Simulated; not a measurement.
{"material": "C2/m NbAs₂(001) on Pnma SrHfO₃(001)", "family": "metals on semiconductors and insulators", "design": {"substrate": "SrHfO3", "film": "NbAs2", "fit": 1}, "method": "One abrupt interface between two stoichiometric slabs in vacuum, at 0 K, with the film strained to the substrate. Indices are on the axes of each space group's standard setting. Each crystal was relaxed beforehand in r²SCAN+rVV10 in VASP. The learned potential PET-MAD ranked its faces and endings, and with D3 chose the arrangement, and but for magnetic metals and some other magnets set the film's thinning and inner displacements and each slab's far face, which DFT holds as they are. r²SCAN+rVV10 in our DFT code (PAW, 480 eV, dipole correction) relaxed up to 6 Å on each side of the interface, and the same atoms of each slab alone, for up to three pairs of endings. The values are those of the pair with the highest work of separation less the cost of its two cuts, which is the potential's less what the bare slabs gain in DFT. Band edges are those of the unstrained bulk crystals in HSE06, plus any spin–orbit shift from r²SCAN in VASP, lined up by the atoms' potentials in each slab's middle, and followed to the interface along any field there.", "check_against_measurements": {"summary": "The barriers were compared with published measurements on 249 pairs, whatever face was measured and with a pair's two barriers related by its measured gap, and were 0.45 eV off for electrons and 0.53 for holes (root mean square), with the largest misses on wide gaps. Their differences between two substrates under one metal beat predicting none, though for electrons only narrowly without the gaps of over 5 eV, but those between two metals on one substrate didn't: they were 0.44 eV off against 0.38, though 70% of those measured at 0.2 eV or more had the right sign. The works were compared with those of 62 pairs, mostly from liquid drops on ceramics or glass and then raised by 28% (the median by which the solid metals' calculated surface energies exceed their liquids' measured surface tensions), and were 0.76 J/m² too high on average, most of all on nitrides, SiC and diamond, and their differences were worse than predicting none (1.04 against 0.54 J/m²). The dipole is unchecked. Where two metals' barriers were calculated to differ by 0.65 eV or more, the measured difference was typically a third of that, so a ranking of metals is the calculation's, and may not hold in real contacts. The 25 electron barriers that were calculated at 0.6 eV or less, with 1.5 eV or more for holes, were 0.5 eV too low on average. About a fifth of the library was added after this comparison: most of its magnets, ordered alloys and semimetals, every crystal of over 24 atoms, and those with Pr, Nd or a noble gas. Eleven electron barriers with those metals, seven of them Cr's, were then 0.77 eV off, or 0.43 without Cr on BN, which was 2.2 eV too low. Three more were stopped unfinished.", "properties": {"electron barrier": {"bar": "missed, with an error in a change of substrate of 0.63 eV, against a bar of 0.40 and 1.31 for predicting no change", "least_change_taken_as_resolved": "0.65 eV"}, "hole barrier": {"bar": "missed, with an error in a change of substrate of 0.80 eV, against a bar of 0.40 and 1.71 for predicting no change", "least_change_taken_as_resolved": "0.8 eV"}}, "failed": {"a barrier's change between two metals on one substrate": "an error of 0.44 eV, against a bar of 0.40 and 0.38 for predicting no change", "work of separation": "an error in a change of 1.04 J/m², against a bar of 0.45 and 0.54 for predicting no change"}}, "known_limit": "Against measurements of liquid metals on crystals with a gap, this method's works of separation did worse than predicting no change. They are those of ideal, clean faces, and can be many times the measured ones, above all on diamond, SiC and nitrides.", "warnings": ["Nothing tests how far the two crystals would react in time, or whether this interface could be grown. Other faces, endings or oxygen contents can give very different values."], "caution": "Some of these results are doubtful; see the notes after them.", "substrate": {"formula": "SrHfO3", "space_group": "Pnma", "lattice_lengths_A": [5.779, 8.146, 5.761], "face": "(001)", "cells_in_the_ending": 1, "outer_planes_before_relaxing": "O, O at 0.4 Å, O at 1.2 Å, Sr₂Hf₂ at 1.6 Å (the cut goes through a plane of O₂, and leaves it partly filled, with O)", "on_the_relaxed_bare_face": "each element's outermost atom lies at a depth of 0.0 Å for O, 0.9 Å for Sr and 1.0 Å for Hf", "hse06_gap_eV": 5.74, "r2scan_rvv10_gap_without_spin_orbit_coupling_eV": 4.77, "spin_orbit_coupling_included": true, "bare_ionisation_energy_eV": 7.44, "bare_electron_affinity_eV": 1.7}, "film": {"formula": "NbAs2", "space_group": "C2/m", "lattice_lengths_A": [9.362, 3.405, 7.82], "face": "(001)", "cells_in_the_ending": 1, "outer_planes_before_relaxing": "Nb, As at 0.6 Å, As at 2.1 Å, Nb at 2.7 Å", "on_the_relaxed_bare_face": "each element's outermost atom lies at a depth of 0.0 Å for As and 0.4 Å for Nb", "note": "The lattice lengths are the unstrained crystal's, and the bare levels the strained film's.", "bare_work_function_eV": 4.04}, "fit": "6 cells of NbAs₂(001) on 2 of SrHfO₃(001), with [1-10] along [110], in 94.2 Å² and 212 atoms; the film is strained by +0.7% and −2.2% in the plane and +0.6% along its normal", "values": {"electron_barrier_eV": 1.25, "hole_barrier_eV": 4.49, "work_of_separation_J_per_m2": 1.96, "shortest_distance_across_A": 2.04, "interface_dipole_eV": 1.09}, "standard_errors": {}, "definitions": {"electron_barrier_eV": "The substrate's conduction edge less the Fermi level.", "hole_barrier_eV": "The Fermi level less the substrate's valence edge.", "work_of_separation_J_per_m2": "The energy to part the interface into two relaxed slabs, with the film still strained.", "shortest_distance_across_A": "The shortest distance between an atom of the substrate and one of the film.", "interface_dipole_eV": "How far joining raises the film's levels against the substrate's, from where a common vacuum level puts them."}, "search": ["the learned potential PET-MAD, with D3's dispersion, relaxed 126 placings of 6 pairs of endings, and has a work of separation of 2.13 J/m² for this one", "SrHfO₃ ends, before relaxing and in one cell of its face, in O, O at 0.4 Å, O at 1.2 Å, Sr₂Hf₂ at 1.6 Å (the cut goes through a plane of O₂, and leaves it partly filled, with O)", "NbAs₂ ends, before relaxing and in one cell of its face, in Nb, As at 0.6 Å, As at 2.1 Å, Nb at 2.7 Å"], "other_endings": ["in the same DFT with SrHfO₃ ending in O₂, O at 0.9 Å, Sr₂Hf₂ at 1.3 Å, O at 1.7 Å, which ranks 0.35 J/m² behind: electron barrier 1.34 eV, hole barrier 4.41 eV, dipole +1.29 eV and work of separation 1.48 J/m², with a bare ionisation energy of 7.16 eV for SrHfO₃ and Nb–O nearest across (its joined cell's furthest atom, of As, moved 0.73 Å; less sure, for a rearranged bare slab)", "in the same DFT with SrHfO₃ ending in O₂, O at 0.9 Å, Sr₂Hf₂ at 1.3 Å, O at 1.7 Å and NbAs₂ ending in As, Nb at 1.9 Å, As at 2.5 Å, which ranks 0.86 J/m² behind: electron barrier 2.06 eV, hole barrier 3.69 eV, dipole +1.61 eV and work of separation 1.02 J/m², with a bare ionisation energy of 7.16 eV for SrHfO₃, a bare work function of 5.09 eV for NbAs₂ and As–O nearest across (its joined cell's furthest atom, of As, moved 1.32 Å; less sure, for a rearranged joined cell and a rearranged bare slab)"], "bonding": "shortest distance across 2.04 Å (Nb–O, the film's atom first); contacts within 1.17 times their covalent radii and 0.7 Å of both atoms' shortest: Nb–O 8.5 per nm² at 2.04–2.44 Å, As–Hf 4.2 per nm² at 2.82–3.17 Å, Nb–Hf 1.1 per nm² at 2.94 Å, As–Sr 4.2 per nm² at 3.06–3.65 Å", "structure": {"cell_A": [[5.779, 8.146, 0.0], [-5.779, 8.146, 0.0], [0.0, 0.0, 46.08]], "symbols": "O O O Sr Hf Hf Sr O O O O O O Sr Hf Hf Sr O O O O O O Sr Hf Hf Sr O O O O O O Sr Hf Hf Sr O O O O O O Sr Hf Hf Sr O O O O O O Sr Hf Hf Sr O O O O O O Sr Hf Hf Sr O O O O O O Sr Hf Hf Sr O O O O O O Sr Hf Hf Sr O O O O O O Sr Hf Hf Sr O O O O O O Sr Hf Hf Sr O O O O O O Sr Hf Hf Sr O O O O O O Sr Hf Hf Sr O O O O O O Sr Hf Hf Sr O O O As As Nb As As Nb As As Nb As As Nb As As Nb As As Nb As As Nb As As Nb As As Nb As As Nb As As Nb As As Nb As As Nb As As Nb As As Nb As As Nb As As Nb As As Nb As As Nb As As Nb As As Nb As As Nb As As Nb As As Nb", "substrate_atoms": 140, "positions_from_the_learned_potential_A": [[-1.94, 8.2, 6.61], [1.87, 3.99, 6.72], [0.08, 6.12, 7.31], [-2.87, 10.21, 7.64], [5.47, 8.09, 7.64], [0.22, 4.11, 7.72], [2.81, 6.14, 7.54], [-0.09, 10.18, 7.8], [-1.69, 12.46, 8.83], [4.41, 7.78, 9.22], [1.13, 4.25, 9.45], [1.47, 7.96, 9.03], [-2.93, 10.18, 10.17], [-0.06, 14.29, 10.55], [-2.91, 8.15, 10.54], [-2.85, 12.22, 10.53], [0.11, 2.03, 10.54], [2.87, 6.1, 10.93], [-1.26, 11.93, 11.81], [-1.26, 8.44, 11.81], [1.63, 3.78, 12.17], [-4.15, 8.44, 12.17], [0.08, 6.11, 13.04], [-2.75, 10.18, 13.4], [0.0, 0.0, 13.43], [0.0, 4.07, 13.43], [2.75, 6.11, 13.46], [-0.08, 10.18, 13.83], [-1.63, 12.51, 14.69], [4.15, 7.85, 14.69], [1.26, 4.36, 15.06], [1.26, 7.85, 15.06], [-2.97, 10.18, 15.92], [-0.14, 14.26, 16.28], [-2.89, 8.15, 16.31], [-2.89, 12.22, 16.31], [0.14, 2.04, 16.34], [2.97, 6.11, 16.71], [-1.26, 11.93, 17.57], [-1.26, 8.44, 17.57], [1.63, 3.78, 17.94], [-4.15, 8.44, 17.94], [0.08, 6.11, 18.8], [-2.75, 10.18, 19.16], [0.0, 0.0, 19.19], [0.0, 4.07, 19.19], [2.75, 6.11, 19.22], [-0.08, 10.18, 19.59], [-1.63, 12.51, 20.45], [4.15, 7.85, 20.45], [1.24, 4.3, 20.89], [1.28, 7.84, 20.8], [-2.87, 10.18, 21.72], [-0.11, 14.26, 22.04], [-2.94, 8.15, 22.06], [-2.86, 12.21, 22.08], [0.05, 2.06, 22.04], [2.96, 6.1, 22.43], [-1.1, 11.97, 23.22], [-1.54, 8.37, 23.63], [1.73, 3.85, 23.83], [-4.51, 8.51, 23.37], [0.03, 6.12, 24.57], [-2.78, 10.19, 25.07], [-5.67, 8.15, 24.98], [-0.02, 4.12, 24.9], [2.89, 6.13, 24.88], [0.0, 10.16, 25.4], [-1.77, 12.39, 25.81], [1.66, 8.03, 26.21], [3.83, 8.2, 6.61], [1.87, 12.14, 6.72], [0.08, 14.27, 7.31], [2.91, 10.21, 7.64], [-0.31, 8.09, 7.64], [0.22, 12.26, 7.72], [-2.97, 6.14, 7.54], [-0.09, 2.03, 7.8], [-1.69, 4.31, 8.83], [-1.37, 7.78, 9.22], [1.13, 12.4, 9.45], [-4.31, 7.96, 9.03], [2.85, 10.18, 10.17], [-0.06, 6.14, 10.55], [2.87, 8.15, 10.54], [-2.85, 4.07, 10.53], [0.11, 10.17, 10.54], [-2.9, 6.1, 10.93], [-1.26, 3.78, 11.81], [4.52, 8.44, 11.81], [1.63, 11.93, 12.17], [1.63, 8.44, 12.17], [0.08, 14.26, 13.04], [3.03, 10.18, 13.4], [0.0, 8.15, 13.43], [-0.0, 12.22, 13.43], [-3.03, 6.11, 13.46], [-0.08, 2.04, 13.83], [-1.63, 4.36, 14.69], [-1.63, 7.85, 14.69], [1.26, 12.51, 15.06], [-4.52, 7.85, 15.06], [2.81, 10.18, 15.92], [-0.14, 6.11, 16.28], [2.89, 8.15, 16.31], [2.89, 12.22, 16.31], [0.14, 10.18, 16.34], [-2.81, 6.11, 16.71], [-1.26, 3.78, 17.57], [4.52, 8.44, 17.57], [1.63, 11.93, 17.94], [1.63, 8.44, 17.94], [0.08, 14.26, 18.8], [3.03, 10.18, 19.16], [0.0, 8.15, 19.19], [-0.0, 12.22, 19.19], [-3.03, 6.11, 19.22], [-0.08, 2.04, 19.59], [-1.63, 4.36, 20.45], [-1.63, 7.85, 20.45], [1.25, 12.45, 20.88], [-4.47, 7.81, 20.75], [2.93, 10.17, 21.73], [-0.14, 6.11, 22.0], [2.87, 8.14, 22.07], [2.89, 12.21, 22.08], [0.07, 10.15, 22.05], [-2.81, 6.11, 22.45], [-1.18, 3.82, 23.3], [4.21, 8.3, 23.69], [1.76, 11.95, 23.81], [1.36, 8.47, 23.48], [0.18, 14.25, 24.55], [3.0, 10.18, 25.05], [0.06, 8.15, 24.95], [0.01, 12.22, 24.92], [-2.92, 6.1, 24.91], [-0.13, 2.04, 25.41], [-1.65, 4.17, 26.16], [-3.88, 8.13, 25.87], [3.2, 9.37, 39.47], [-2.14, 3.57, 39.01], [3.95, 9.9, 36.98], [0.36, 3.3, 36.46], [-2.39, 3.4, 34.9], [2.69, 9.01, 34.32], [0.07, 3.08, 32.44], [3.83, 9.85, 32.07], [2.15, 10.77, 30.18], [-1.35, 3.99, 29.82], [3.43, 9.67, 28.18], [-0.18, 2.89, 27.55], [0.31, 5.29, 39.47], [0.75, 7.64, 39.01], [1.06, 5.83, 36.98], [3.25, 7.37, 36.46], [0.5, 7.47, 34.9], [-0.2, 4.94, 34.32], [2.96, 7.15, 32.44], [0.98, 5.74, 32.06], [-0.65, 6.63, 30.14], [1.4, 8.27, 29.85], [0.64, 5.32, 27.88], [2.49, 7.16, 27.91], [1.27, 12.08, 39.47], [-4.07, 6.29, 39.01], [2.02, 12.62, 36.98], [-1.56, 6.01, 36.46], [-4.31, 6.12, 34.9], [0.77, 11.73, 34.32], [-1.85, 5.79, 32.44], [1.92, 12.58, 32.09], [0.33, 13.42, 30.13], [-3.3, 6.72, 29.84], [1.26, 12.3, 27.55], [-2.09, 5.33, 27.9], [-1.62, 8.01, 39.47], [-1.18, 10.36, 39.01], [-0.87, 8.54, 36.98], [1.33, 10.09, 36.46], [-1.42, 10.19, 34.9], [-2.12, 7.66, 34.32], [1.04, 9.86, 32.44], [-0.95, 8.46, 32.08], [-2.61, 9.29, 30.17], [-0.48, 10.81, 29.63], [-1.45, 7.9, 27.72], [0.83, 9.69, 27.6], [-0.65, 14.8, 39.47], [-0.22, 0.85, 39.01], [0.09, 15.33, 36.98], [-3.49, 8.73, 36.46], [-0.46, 0.68, 34.9], [-1.16, 14.45, 34.32], [-3.78, 8.51, 32.44], [0.03, 15.25, 32.07], [4.14, 7.99, 30.17], [0.45, 1.38, 29.73], [-0.76, 15.06, 27.58], [-4.16, 8.14, 27.89], [-3.54, 10.72, 39.47], [2.67, 4.93, 39.01], [-2.8, 11.26, 36.98], [-0.6, 12.8, 36.46], [2.43, 4.76, 34.9], [-4.05, 10.37, 34.32], [-0.89, 12.58, 32.44], [-2.86, 11.16, 32.06], [1.26, 3.87, 30.14], [3.42, 5.47, 29.83], [-3.4, 10.72, 28.0], [-1.36, 12.44, 27.81]], "relaxed_positions_A": [[-1.94, 8.2, 6.61], [1.87, 3.99, 6.72], [0.08, 6.12, 7.31], [-2.87, 10.21, 7.64], [5.47, 8.09, 7.64], [0.22, 4.11, 7.72], [2.81, 6.14, 7.54], [-0.09, 10.18, 7.8], [-1.69, 12.46, 8.83], [4.41, 7.78, 9.22], [1.13, 4.25, 9.45], [1.47, 7.96, 9.03], [-2.93, 10.18, 10.17], [-0.06, 14.29, 10.55], [-2.91, 8.15, 10.54], [-2.85, 12.22, 10.53], [0.11, 2.03, 10.54], [2.87, 6.1, 10.93], [-1.26, 11.93, 11.81], [-1.26, 8.44, 11.81], [1.63, 3.78, 12.17], [-4.15, 8.44, 12.17], [0.08, 6.11, 13.04], [-2.75, 10.18, 13.4], [0.0, 0.0, 13.43], [0.0, 4.07, 13.43], [2.75, 6.11, 13.46], [-0.08, 10.18, 13.83], [-1.63, 12.51, 14.69], [4.15, 7.85, 14.69], [1.26, 4.36, 15.06], [1.26, 7.85, 15.06], [-2.97, 10.18, 15.92], [-0.14, 14.26, 16.28], [-2.89, 8.15, 16.31], [-2.89, 12.22, 16.31], [0.14, 2.04, 16.34], [2.97, 6.11, 16.71], [-1.26, 11.93, 17.57], [-1.26, 8.44, 17.57], [1.63, 3.78, 17.94], [-4.15, 8.44, 17.94], [0.08, 6.11, 18.8], [-2.75, 10.18, 19.16], [0.0, 0.0, 19.19], [0.0, 4.07, 19.19], [2.75, 6.11, 19.22], [-0.08, 10.18, 19.59], [-1.63, 12.51, 20.45], [4.15, 7.85, 20.45], [1.25, 4.32, 20.85], [1.28, 7.84, 20.78], [-2.91, 10.18, 21.68], [-0.11, 14.27, 22.06], [-2.94, 8.15, 22.07], [-2.87, 12.21, 22.08], [0.06, 2.05, 22.08], [2.93, 6.1, 22.4], [-1.15, 11.99, 23.24], [-1.51, 8.38, 23.59], [1.69, 3.83, 23.79], [-4.48, 8.48, 23.38], [0.05, 6.12, 24.53], [-2.78, 10.2, 25.03], [-5.67, 8.15, 25.02], [-0.02, 4.12, 24.91], [2.87, 6.13, 24.86], [-0.07, 10.15, 25.39], [-1.81, 12.39, 25.83], [1.64, 8.05, 26.22], [3.83, 8.2, 6.61], [1.87, 12.14, 6.72], [0.08, 14.27, 7.31], [2.91, 10.21, 7.64], [-0.31, 8.09, 7.64], [0.22, 12.26, 7.72], [-2.97, 6.14, 7.54], [-0.09, 2.03, 7.8], [-1.69, 4.31, 8.83], [-1.37, 7.78, 9.22], [1.13, 12.4, 9.45], [-4.31, 7.96, 9.03], [2.85, 10.18, 10.17], [-0.06, 6.14, 10.55], [2.87, 8.15, 10.54], [-2.85, 4.07, 10.53], [0.11, 10.17, 10.54], [-2.9, 6.1, 10.93], [-1.26, 3.78, 11.81], [4.52, 8.44, 11.81], [1.63, 11.93, 12.17], [1.63, 8.44, 12.17], [0.08, 14.26, 13.04], [3.03, 10.18, 13.4], [0.0, 8.15, 13.43], [0.0, 12.22, 13.43], [-3.03, 6.11, 13.46], [-0.08, 2.04, 13.83], [-1.63, 4.36, 14.69], [-1.63, 7.85, 14.69], [1.26, 12.51, 15.06], [-4.52, 7.85, 15.06], [2.81, 10.18, 15.92], [-0.14, 6.11, 16.28], [2.89, 8.15, 16.31], [2.89, 12.22, 16.31], [0.14, 10.18, 16.34], [-2.81, 6.11, 16.71], [-1.26, 3.78, 17.57], [4.52, 8.44, 17.57], [1.63, 11.93, 17.94], [1.63, 8.44, 17.94], [0.08, 14.26, 18.8], [3.03, 10.18, 19.16], [0.0, 8.15, 19.19], [0.0, 12.22, 19.19], [-3.03, 6.11, 19.22], [-0.08, 2.04, 19.59], [-1.63, 4.36, 20.45], [-1.63, 7.85, 20.45], [1.25, 12.46, 20.84], [-4.47, 7.8, 20.72], [2.9, 10.17, 21.68], [-0.14, 6.11, 22.01], [2.87, 8.15, 22.07], [2.88, 12.21, 22.08], [0.09, 10.18, 22.09], [-2.83, 6.1, 22.43], [-1.22, 3.81, 23.31], [4.26, 8.32, 23.62], [1.7, 11.92, 23.76], [1.38, 8.48, 23.5], [0.18, 14.25, 24.55], [3.01, 10.17, 25.03], [0.05, 8.14, 24.96], [-0.0, 12.22, 24.97], [-2.95, 6.08, 24.89], [-0.14, 2.03, 25.37], [-1.66, 4.16, 26.17], [-3.85, 8.13, 25.87], [3.25, 9.39, 39.51], [-2.09, 3.59, 39.04], [4.0, 9.92, 37.02], [0.41, 3.32, 36.49], [-2.34, 3.42, 34.94], [2.74, 9.04, 34.36], [0.12, 3.1, 32.48], [3.86, 9.86, 32.1], [2.21, 10.77, 30.21], [-1.28, 4.0, 29.84], [3.4, 9.69, 28.11], [-0.14, 2.87, 27.57], [0.36, 5.31, 39.51], [0.8, 7.66, 39.04], [1.11, 5.85, 37.02], [3.3, 7.39, 36.49], [0.55, 7.49, 34.94], [-0.15, 4.96, 34.36], [3.01, 7.17, 32.48], [1.02, 5.73, 32.08], [-0.61, 6.62, 30.16], [1.44, 8.3, 29.87], [0.73, 5.29, 27.76], [2.5, 7.19, 27.91], [1.32, 12.1, 39.51], [-4.02, 6.31, 39.04], [2.07, 12.64, 37.02], [-1.51, 6.04, 36.49], [-4.26, 6.14, 34.94], [0.82, 11.75, 34.36], [-1.8, 5.81, 32.48], [1.94, 12.59, 32.11], [0.35, 13.42, 30.16], [-3.25, 6.73, 29.84], [1.22, 12.4, 27.5], [-2.06, 5.31, 27.91], [-1.57, 8.03, 39.51], [-1.13, 10.38, 39.04], [-0.82, 8.56, 37.02], [1.38, 10.11, 36.49], [-1.37, 10.21, 34.94], [-2.07, 7.68, 34.36], [1.09, 9.89, 32.48], [-0.91, 8.46, 32.1], [-2.57, 9.28, 30.2], [-0.42, 10.86, 29.67], [-1.43, 7.85, 27.69], [0.8, 9.77, 27.59], [-0.6, 14.82, 39.51], [-0.17, 0.88, 39.04], [0.14, 15.35, 37.02], [-3.44, 8.75, 36.49], [-0.41, 0.71, 34.94], [-1.11, 14.47, 34.36], [-3.73, 8.53, 32.48], [0.04, 15.27, 32.08], [4.14, 8.06, 30.19], [0.53, 1.37, 29.76], [-0.77, 15.13, 27.54], [-4.14, 8.12, 27.89], [-3.49, 10.74, 39.51], [2.72, 4.95, 39.04], [-2.74, 11.28, 37.02], [-0.55, 12.82, 36.49], [2.48, 4.78, 34.94], [-4.0, 10.39, 34.36], [-0.84, 12.6, 32.48], [-2.84, 11.15, 32.08], [1.33, 3.87, 30.12], [3.48, 5.54, 29.85], [-3.33, 10.66, 28.0], [-1.37, 12.47, 27.83]], "largest_force_eV_per_A": 0.055}, "notes_on_the_results": {"warnings": ["SrHfO₃'s bare levels, and so the dipole, are those of its partly filled plane, and may be far from a real surface's. So may the line-up, where the crystals hardly bond.", "NbAs₂ has few states at its Fermi level, which its faces, strain or doping can therefore move, and it's calculated without spin–orbit coupling.", "Alone, the slab of NbAs₂ has rearranged, moving an atom of Nb by 1.2 Å. Its bare levels are that slab's, and the work is measured against it."]}, "run_times": ["structure search with the learned potential PET-MAD and D3 (212 atoms): 1,004 s on 16 vCPUs (AMD EPYC).", "r²SCAN+rVV10 potentials and edges of a bulk crystal in our DFT code (20 atoms): 13 s on 16 vCPUs (AMD EPYC).", "HSE06 band edges of a bulk crystal in our DFT code (20 atoms): 32 s on 60 vCPUs (AMD EPYC).", "r²SCAN+rVV10 relaxation of a slab in our DFT code, 7 runs (72 to 212 atoms): 146 to 3,814 s each on 16 vCPUs (Intel Xeon).", "r²SCAN+rVV10 single point of a slab in our DFT code, 3 runs (212 atoms): 415 to 547 s each on 60 vCPUs (AMD EPYC, Intel Xeon).", "r²SCAN+rVV10 single point of a slab in our DFT code, 4 runs (72 to 140 atoms): 119 to 581 s each on 16 vCPUs (Intel Xeon)."]}